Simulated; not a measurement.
{"formula": "FrAs4O6Br", "space_group": "P6/mmm", "property": "Bader charges", "method": {"name": "r²SCAN+rVV10, with Bader's analysis of the density", "program": "our DFT code", "known_error": "In our tests on over 100 crystals, our DFT code's and VASP's mean charges of an element differed by 0.01 e in the median, and by about 0.3 e at most, in perchlorates, where our DFT code's match a calculation with all the electrons."}, "notes": ["A Bader charge is not an oxidation state: in a salt it's usually smaller, and in an alloy it also counts how the atoms share the space.", "Our own script averages the atoms' charges, and gives any maximum of the density on a bond between two like atoms of a non-metal or metalloid to those atoms.", "The values leave out spin–orbit coupling.", "The remaining notes are on the crystal's structure and ground state.", "Nearly all the compounds of Fr from which the hull is built are copies of like elements' compounds, so a missing competing phase is likelier than usual.", "The gap in r²SCAN+rVV10 is typically 20 to 30% too narrow, by our tests."], "values": {"mean_charges_e": {"Fr": 0.93, "As": 1.76, "O": -1.21, "Br": -0.7}, "mean_basin_volumes_Å3": {"Fr": 39.8, "As": 15.7, "O": 15.4, "Br": 36.2}}, "structure": {"cell": {"a": 5.276, "c": 9.683}, "sites": [["Fr", "1a", 0, 0, 0], ["As", "4h", "1/3", "2/3", 0.3097], ["O", "6i", 0.5, 0, 0.2093], ["Br", "1b", 0, 0, 0.5]], "relaxed_in": "r²SCAN+rVV10", "starting_structure": "a guess, made by putting other elements into another crystal's structure, with its cell estimated from like compounds, by learned potentials and a fit to DFT's volumes"}, "ground_state": {"method": "r²SCAN+rVV10", "program": "our DFT code", "energy_above_hull_meV_per_atom": 0, "magnetic_order": "none"}, "run_times": {"this_property": ["Our DFT code, r²SCAN+rVV10 single point with Bader charges (12 atoms, 196 k-points): 49 s on 4 vCPUs (Intel Xeon)."]}}